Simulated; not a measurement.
{"property": "local vibrational modes of a defect", "host": "α-Al₂O₃", "formula": "Al2O3", "defect": "P on a site of O", "symbol": "P_O", "charge": "0", "space_group_of_the_host": "R-3c", "series": ["Local modes of an atom on a site of O in α-Al₂O₃", "Local modes of P_O in α-Al₂O₃, by charge", "Local modes of P_O(0) across hosts"], "method": "Every value is calculated by DFT, and not measured, in the plane-wave PAW program VASP 6.6.1, and is in the meta-GGA r²SCAN unless it's under another method's name. The cell has 80 sites, on the lattice of r²SCAN in our DFT code, with one mean-value k-point, a cutoff of 500 eV and the PAW files Al, O_GW_new and P_GW. Each run began with a rough one in PBEsol. The form and spin that it starts from were the lowest at this charge in HSE06, in a search of many sites, shapes and spins in our DFT code, in which this charge is stable for some Fermi levels. That leaves out states whose carrier spreads into the host's bands. Such a search misses a lower form in about 4% of cases. r²SCAN relaxed that start, and moved the light atom (P#1) by ±0.02 Å along three axes. The other force constants began as the perfect supercell's in r²SCAN, with guessed springs for new bonds. Those that a local mode needs were then calculated, by further moves along it, until at least 95% of it lay along calculated moves. That analysis is by our own code. To compare methods, the screened hybrid HSE06 and the GGAs PBEsol and RPBE were each set to relax the defect in that cell, and to move one light atom there along its stiffest axis. All keep that one lattice. Each method's own would change its values. There is no dispersion term, spin–orbit coupling, temperature or zero-point expansion of the lattice.", "lab_check": "For modes of heavier atoms, r²SCAN passed a check against 45 measured lines in semiconductors, with none in an oxide. It found no mode for one. Its harmonic values of the rest were 2.0% off on average and 9% at worst, and its changes between defects in one host were 8% off, with the right sign in 269 of the 270 that were over 3%. HSE06 was about 2% off, and PBEsol and RPBE 3 to 4% too low. Over both H and heavier atoms, 45 isotope shifts were 4.6% off. Most of the measured lines were read in abstracts, reviews and tables, and no mode in a gap of the host's bands was among them.", "known_error": "In 95 defects in oxides, nitrides and other crystals with wide gaps, a cell of about twice this size changed local modes by 0.5% on average and 2.6% at most, but for one that relaxed otherwise. A 2×2×2 k-mesh changed those of about 120 defects by 0.2% on average and 3% at most. Harder PAW files at 950 eV changed 115 defects' modes by 0.5% on average and 7% at most. Moving every atom changed three defects' by at most 0.2%. A mode near a band's edge can count as local in one cell and not in another, and one can be missed if it's weakly localised, above all in a gap, or if it lies mostly on a displaced neighbour. Under 1,000 cm⁻¹ HSE06's values, which come from its forces, are now and then rough. ", "definitions": "A local mode here lies outside the perfect crystal's phonon bands (over 1% above their top, or in a gap and 2.5% clear of them), and has at least 30% of its kinetic energy on the light atoms and their neighbours. The defect's other atoms may have modes of their own, which are given apart, and only where they were calculated and lie over 2% above the bands. The point group is that of the atoms within about 3 Å of the defect, to 0.05 Å. Modes that it makes degenerate are given as one, at their mean, since the cell's shape and its k-points can split them, and can lower the point group too. Wavenumbers are harmonic unless they're called anharmonic, and are for each element's commonest isotope. Whether a mode shows in infrared absorption or Raman scattering isn't calculated. A light atom's force constants and own wavenumbers are with every other atom held, along its three principal axes, and aren't lines of a spectrum. Its quartiles are those of the wavenumbers among which its kinetic energy along that axis is shared once all atoms move. Inside the host's bands these are rough, since they rest mostly on the perfect crystal's force constants, and are no sharp lines. A small v is a vacancy.", "structure_in_r²SCAN": {"shape": "One P lies on a 4-fold site of O, with 4 Al at 2.10 to 2.23 Å and 2 O at 2.72 to 2.73 Å.", "point_group": "C2", "atoms_Å": {"P#1": "0.000 0.000 0.000", "Al#2": "0.942 -1.613 -0.969", "Al#3": "-1.872 0.010 0.962", "Al#4": "0.773 1.554 1.396", "Al#5": "0.959 1.448 -1.398"}, "largest_force_left_eV/Å": 0.01}, "electrons_in_r²SCAN": {"net_spin_μB": 1, "moments_in_the_atoms'_spheres_μB": {"P#1": 0.41}, "least_gap_within_one_spin_at_the_k_point_eV": 1.71, "energies_of_other_net_spins_above_it_unrelaxed_eV": {"3 μB": 6.26}}, "top_of_the_host's_phonon_bands_in_r²SCAN": "877 cm⁻¹, from the force constants of a perfect cell of 190 sites. Those lack the long-range field of the longest longitudinal optical waves, which may lie higher, or in a gap. Without that field a gap among the optical bands can also close, and a mode in it then isn't listed.", "local_modes": "In r²SCAN none was found about P#1, whose motion is shared among the host's own modes, or only weakly localised.", "light_atoms_in_r²SCAN": [{"atom": "P#1", "neighbours_Å": {"Al#2": 2.105, "Al#3": 2.105, "Al#4": 2.227, "Al#5": 2.229}, "principal_axes": [{"axis": "0.70 -0.40 -0.59", "force_constant_eV/Å²": 40.3, "own_wavenumber_cm⁻¹": 595, "quartiles_cm⁻¹": [290, 710, 750]}, {"axis": "-0.50 -0.87 0.00", "force_constant_eV/Å²": 28.4, "own_wavenumber_cm⁻¹": 499, "quartiles_cm⁻¹": [300, 440, 650]}, {"axis": "-0.51 0.30 -0.81", "force_constant_eV/Å²": 9.44, "own_wavenumber_cm⁻¹": 288, "quartiles_cm⁻¹": [180, 180, 290]}]}], "own_wavenumber_of_P#1_along_its_stiffest_axis": {"by_method_cm⁻¹": {"r²SCAN": 595, "HSE06": 589, "PBEsol": 585, "RPBE": 594}, "methods'_range_as_%_of_their_mean": 1.6}, "bonds_by_method_Å": {"mean from P#1 to Al#2 and Al#3": {"r²SCAN": 2.105, "HSE06": 2.108, "PBEsol": 2.105, "RPBE": 2.102}}, "host_crystal": {"primitive_cell_Å": ["-4.7596 0.0000 0.0000", "2.3798 -4.1219 0.0000", "-2.3798 1.3740 4.3321"], "supercell_matrices": {"80 sites": [[-2, -2, 0], [-2, 0, 0], [0, 0, -2]]}}, "run_times": ["r²SCAN relaxation, force constants and local modes, in VASP, in the small cell (80 atoms): 1,147 s on 16 vCPUs (Intel Xeon).", "HSE06 relaxation and displacements, in VASP, in the small cell (80 atoms): 1,364 s on 32 vCPUs (Intel Xeon).", "PBEsol relaxation and displacements, in VASP, in the small cell (80 atoms): 277 s on 16 vCPUs (AMD EPYC).", "RPBE relaxation and displacements, in VASP, in the small cell (80 atoms): 288 s on 16 vCPUs (AMD EPYC).", "r²SCAN single point at another spin, in VASP, in the small cell (80 atoms): 144 s on 16 vCPUs (AMD EPYC)."]}